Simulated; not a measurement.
{"material": "amorphous Si₁₈Sb₁₇Ge₁₀Se₃₉S₁₅.₉", "family": "chalcogenide glasses", "design": {"Ge": 10, "As": 0, "Sb": 17, "Si": 18, "Ga": 0, "chalcogens": {"Se": 71, "S": 29}}, "nominal_atomic_percent": {"Si": 18, "Sb": 17, "Ge": 10, "Se": 39.05, "S": 15.95}, "method": "One small cell of this glass, which a learned potential quenched from the melt. r²SCAN-D3 in the DFT code relaxed the atoms without spin, in a cell whose volume the potential had set, and HSE06 was run on the result. A gap lies between a cell's highest filled and lowest empty levels at Γ. The gap without tail states leaves about four orbitals per hundred atoms out of each band. The formation energy is from the elements' crystals, with no correction. The quench is many orders of magnitude faster than any real melt's, and the glass has no hydrogen or pores, so a deposited film may be denser or lighter. This composition may crystallise or unmix when it is really melted. In tests r²SCAN-D3 lowered the potential's resting cells by 20 to 75 meV/atom, so the potential's structures are approximate.", "check_against_measurements": "None of these values has been checked against measurements.", "atoms_in_the_cell": {"Ge": 8, "S": 13, "Sb": 14, "Se": 32, "Si": 14}, "shows_crystalline_order": false, "formation_energy_ev_per_atom": -0.285, "r2scan_gap_ev": 0.666, "r2scan_gap_without_tail_states_ev": 1.639, "hse06_gap_ev": 0.945, "hse06_gap_without_tail_states_ev": 2.041, "relaxation": {"converged": true, "steps": 15, "energy_change_ev": -2.677, "largest_force_left_ev_per_angstrom": 0.041}, "structure_from_the_learned_potential": {"cubic_cell_side_angstrom": 13.529, "positions_angstrom": {"Ge": [[10.907, 13.192, 4.693], [3.93, 5.24, 4.672], [0.765, 1.929, 12.265], [2.041, 10.784, 4.347], [12.408, 3.261, 4.194], [1.89, 12.132, 12.498], [1.028, 9.677, 12.825], [9.844, 6.72, 11.71]], "S": [[12.586, 6.895, 3.983], [0.41, 2.412, 2.642], [3.722, 4.956, 11.174], [0.933, 6.258, 10.159], [5.678, 0.518, 2.083], [8.309, 8.357, 0.988], [3.606, 11.291, 0.851], [5.566, 6.274, 1.138], [5.584, 6.817, 4.572], [3.647, 10.935, 6.043], [0.767, 4.053, 13.02], [8.285, 5.345, 2.72], [1.89, 13.433, 7.675]], "Sb": [[10.872, 10.64, 12.863], [7.076, 12.792, 9.374], [2.888, 5.246, 7.163], [7.584, 2.941, 8.78], [11.503, 8.652, 1.299], [8.584, 0.649, 7.303], [5.134, 1.362, 8.811], [1.784, 11.083, 8.46], [3.732, 9.493, 2.561], [4.927, 9.547, 11.008], [8.56, 9.069, 12.123], [10.516, 2.505, 13.221], [8.637, 1.5, 11.075], [12.538, 8.988, 11.234]], "Se": [[10.069, 5.226, 6.154], [11.884, 6.742, 13.031], [7.032, 11.968, 13.278], [7.986, 7.619, 8.197], [5.998, 10.591, 3.19], [1.899, 7.533, 6.388], [10.465, 5.285, 9.853], [3.455, 11.716, 10.498], [8.303, 5.148, 12.647], [12.316, 0.701, 12.655], [4.052, 8.019, 9.076], [6.396, 10.792, 7.726], [11.748, 11.235, 6.264], [11.785, 7.933, 7.512], [9.235, 1.051, 1.463], [13.073, 11.586, 9.869], [9.675, 10.7, 9.452], [9.631, 8.511, 4.406], [6.549, 2.056, 12.496], [2.602, 0.825, 13.222], [0.655, 4.261, 6.004], [5.127, 0.794, 6.257], [12.881, 1.292, 5.716], [0.554, 9.169, 1.536], [12.461, 12.565, 2.895], [8.631, 11.936, 4.444], [3.083, 8.237, 12.536], [1.209, 2.515, 9.982], [2.253, 5.955, 3.075], [2.478, 13.343, 3.892], [5.193, 3.542, 3.552], [10.839, 0.64, 8.635]], "Si": [[0.294, 0.63, 3.744], [6.191, 5.508, 3.027], [5.54, 11.999, 1.481], [1.638, 4.451, 11.107], [11.3, 11.97, 8.439], [8.438, 9.844, 7.722], [9.605, 10.379, 5.733], [10.022, 6.549, 8.041], [3.259, 13.037, 6.117], [2.923, 6.869, 10.665], [7.691, 6.346, 0.92], [7.191, 0.594, 0.557], [0.873, 6.215, 4.851], [11.107, 7.138, 5.491]]}}, "structure_relaxed_by_dft": {"cubic_cell_side_angstrom": 13.529, "positions_angstrom": {"Ge": [[10.747, 13.425, 4.543], [4.142, 5.538, 5.005], [0.643, 1.908, 12.348], [1.852, 10.437, 4.432], [12.587, 3.226, 4.216], [1.563, 12.314, 11.827], [1.2, 9.905, 12.609], [9.906, 6.748, 11.662]], "S": [[12.693, 7.028, 3.971], [0.674, 2.317, 2.674], [3.789, 4.819, 11.334], [1.09, 6.254, 10.276], [5.875, 0.391, 2.443], [8.32, 8.406, 0.749], [3.873, 11.347, 1.005], [5.569, 6.133, 1.213], [5.763, 7.097, 4.638], [3.579, 10.838, 6.159], [0.807, 4.014, 13.12], [8.424, 5.597, 2.658], [1.668, 13.191, 7.567]], "Sb": [[10.898, 10.664, 12.755], [6.975, 12.64, 9.246], [3.078, 5.588, 7.49], [7.354, 2.818, 9.014], [11.522, 8.667, 1.182], [8.369, 0.729, 7.303], [4.928, 1.109, 8.882], [1.774, 10.812, 8.116], [3.703, 9.376, 2.56], [5.077, 9.707, 11.145], [8.615, 9.1, 11.907], [10.359, 2.695, 12.978], [8.433, 1.261, 11.234], [12.622, 9.252, 10.967]], "Se": [[10.126, 5.264, 6.152], [11.966, 6.797, 12.897], [7.5, 11.909, 0.332], [8.041, 7.587, 8.295], [5.964, 10.308, 3.483], [1.737, 7.597, 6.563], [10.639, 5.364, 9.823], [3.425, 11.517, 10.265], [8.171, 5.274, 12.46], [12.099, 0.786, 12.524], [4.365, 7.622, 8.992], [6.334, 10.61, 7.691], [11.59, 11.37, 6.099], [11.718, 8.092, 7.42], [9.166, 1.65, 1.522], [12.991, 11.744, 9.697], [9.669, 10.705, 9.327], [9.63, 8.506, 4.279], [6.301, 1.751, 12.633], [2.347, 0.55, 13.303], [0.487, 4.256, 6.024], [4.773, 0.962, 6.218], [12.99, 1.156, 5.669], [0.531, 9.297, 1.293], [12.336, 12.599, 2.767], [8.494, 11.906, 4.405], [3.301, 8.276, 12.444], [1.108, 2.541, 10.057], [2.423, 6.0, 3.339], [2.408, 12.919, 3.839], [5.463, 3.769, 4.044], [10.724, 0.69, 8.507]], "Si": [[0.284, 0.527, 3.666], [6.347, 5.662, 3.175], [5.754, 11.841, 1.846], [1.679, 4.397, 11.211], [11.214, 12.022, 8.288], [8.43, 9.76, 7.64], [9.487, 10.356, 5.596], [10.084, 6.6, 8.004], [3.134, 12.949, 6.052], [3.149, 6.754, 10.677], [7.636, 6.387, 0.828], [7.245, 0.603, 0.821], [0.869, 6.187, 4.99], [11.126, 7.194, 5.405]]}}, "run_times": ["a learned potential's quench at 0.5 K/ps in LAMMPS, 4 melts to a run, 4 runs (400 to 401 atoms): 4,501 to 5,029 s each on 4 vCPUs (Intel Xeon).", "a learned potential's quench of 6 small cells in LAMMPS (82 atoms): 260 s on 4 vCPUs (AMD EPYC).", "r²SCAN-D3 relaxation, 6 runs (80 to 82 atoms): 63 to 196 s each on 16 vCPUs (AMD EPYC, Intel Xeon).", "r²SCAN-D3 single point, 6 runs (80 to 82 atoms): 12 to 20 s each on 16 vCPUs (AMD EPYC, Intel Xeon).", "HSE06 single point, 6 runs (80 to 82 atoms): 34 to 76 s each on 16 vCPUs (AMD EPYC, Intel Xeon)."]}